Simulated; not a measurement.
{"property": "how strain changes a point defect's energies", "host": "polar Hf0.5Zr0.5O2 with its cations ordered", "formula": "HfZrO4", "defect": "Ti on a site of Hf", "symbol": "Ti_Hf", "method": "Plane-wave PAW DFT, in a supercell of 144 sites with one k-point away from Γ, Gaussian smearing of 0.01 eV and no symmetry, at 0 K and without vibrations, dispersion or spin–orbit coupling. Each charge starts from its own lowest site, structure and spin, which a search of many sites, rebonded shapes and random moves had found in r²SCAN and HSE06, without strain and with an older build. HSE06 relaxed the atoms to 0.005 eV/Å without strain, and to 0.01 at each strain of the series. DD-r²SCAN and r²SCAN each moved the atoms again, without strain. Each method has its own lattice and elastic constants, and its cutoff's middle is 510 eV in HSE06, 570 eV in DD-r²SCAN and 570 eV in r²SCAN. DD-r²SCAN is a dielectric-dependent global hybrid on r²SCAN, whose 20.5% of exact exchange is the inverse of r²SCAN's optical permittivity. Each relaxed cell was searched for lower electronic states, with an open shell's net spin held. A strained one starts from the unstrained structure and magnetic order, so another form may come lower under strain. Dipoles come from the stress less the perfect supercell's, averaged over the defect's own symmetry. Charged formation energies have Kumagai and Oba's correction, with r²SCAN's static permittivity and its slope in the strain. Their dipoles take the band edge's own slope, in place of the program's estimated offset.", "known_error": "Against measurements, and as a share of their mean size, HSE06 missed the volumes of 12 dopants in Si, Ge, GaAs and diamond by 20% on average, the pressure shifts of 16 levels in Si, Ge, GaAs and InP by 19%, and the traceless dipoles of 6 defects in Si and diamond by 26%, with every clear sign right. Most of those levels' shifts are largely the band's own. No other host was checked, and so no oxide or nitride.", "definitions": "Strain and stress are positive in tension. The conventional cell's a lies along x and its b in the plane of x and y, and tensors are listed as xx, yy, zz, yz, xz and xy. The elastic dipole is minus the formation energy's slope in the strain, with the atoms' chemical potentials fixed. The relaxation volume is that energy's slope in the pressure, where 1 Å³ is 6.24 meV/GPa. It's the crystal's change of volume at a fixed number of sites. An atom's listed neighbours are only its nearest, and may leave out bonds that are over about a tenth longer. A charged defect's values depend on where its electrons go, and have the Fermi level tied to the valence band's top unless they name the conduction band. Where a strain splits either edge, dipoles and slopes take its mean, while the series takes the highest valence state and the lowest conduction one. Under biaxial strain the crystal is a film on the named plane with a free face, and under uniaxial stress a bar along the named direction with free sides, both by linear elasticity. The values hold only for the printed form and its copies under the host's symmetry. Any form on an unlike site or along an unlike bond wasn't strained, though it can lie close in energy and have slopes of the other sign.", "notes": ["By the search it can also take the charge +1 and +2, at which it wasn't strained.", "All the methods share a supercell and k-point that needn't have the host's symmetry. Where an unpaired electron has nearly equal orbitals to choose from, that can pick one or turn the dipole."], "host_crystal": {"space_group": "Pc", "a_b_c_Å": {"HSE06": [5.256, 5.046, 5.072], "DD-r²SCAN": [5.242, 5.034, 5.059], "r²SCAN": [5.265, 5.051, 5.078]}, "β_in_HSE06_degrees": 90.2, "volume_per_atom_Å3": {"HSE06": 11.21, "DD-r²SCAN": 11.13, "r²SCAN": 11.25}, "bulk_modulus_GPa": {"HSE06": 215, "DD-r²SCAN": 227, "r²SCAN": 214}, "elastic_constants_in_HSE06_GPa": {"C11": 370, "C12": 141, "C13": 105, "C22": 415, "C23": 132, "C25": 3, "C33": 406, "C35": 3, "C44": 95, "C46": -2, "C55": 88, "C66": 130}, "band_gap_eV": {"HSE06": 5.63, "DD-r²SCAN": 6.36, "r²SCAN": 4.47}, "gap_under_pressure_meV_per_GPa": {"HSE06": 10.9, "DD-r²SCAN": 13.5, "r²SCAN": 13.0}, "dipole_to_add_per_unit_charge_for_the_conduction_band_in_HSE06_eV": [-0.3, 3.6, 4.3, 0.0, 0.6, 0.0]}, "states": [{"charge": 0, "net_spin_μB": 0, "structure_in_HSE06": {"point_group_within_0.1_Å": "1", "in_words": "One Ti has 5 O at 1.85 to 2.06 Å, 1 O at 2.23 Å and 1 O at 2.49 Å, and lies on a site of Hf, which in the perfect crystal has 7 neighbours at a mean 2.15 Å.", "nearest_atoms_Å": ["Ti 0.00 0.00 0.00", "O -0.92 1.44 -0.71", "O 0.44 0.89 1.68", "O 1.64 0.91 -0.73", "O 0.89 -1.36 -1.25", "O -1.38 -1.04 1.13", "O 1.20 -1.44 1.23", "O -1.73 -1.15 -1.38"]}, "Bader_charges_and_volumes_in_HSE06": "Ti +2.44 e and 7.1 Å³; the perfect host's Hf +2.78 e and 9.7 Å³; the perfect host's O -1.38 e and 11.9 Å³; the perfect host's Zr +2.74 e and 9.8 Å³", "elastic_dipole_eV": {"HSE06": [-2.8, -6.6, -5.2, 1.4, 1.6, 0.5], "DD-r²SCAN": [-4.1, -7.2, -5.8, 1.2, 1.2, 0.3], "r²SCAN": [-3.7, -6.5, -5.3, 1.0, 1.1, 0.3]}, "relaxation_volume_Å3": {"HSE06": -3.5, "DD-r²SCAN": -4.0, "r²SCAN": -3.8}, "slopes_of_the_formation_energy": {"meV_per_%_of_biaxial_strain": {"(0 0 1)": {"HSE06": 64, "DD-r²SCAN": 79, "r²SCAN": 70}}, "meV_per_%_of_strain_under_uniaxial_stress": {"[1 0 0]": {"HSE06": 0, "DD-r²SCAN": 9, "r²SCAN": 8}}}}, {"charge": -1, "net_spin_μB": 1, "structure_in_HSE06": {"point_group_within_0.04_Å": "1", "in_words": "One Ti has 6 O at 2.03 to 2.21 Å and 1 O at 2.42 Å, and lies on a site of Hf, which in the perfect crystal has 7 neighbours at a mean 2.15 Å. The largest moments, in μB, are 0.88 on Ti.", "nearest_atoms_Å": ["Ti 0.00 0.00 0.00", "O 0.46 -0.96 1.73", "O -0.97 -1.63 -0.81", "O 1.66 -1.02 -0.83", "O -1.46 1.00 1.19", "O 0.99 1.37 -1.31", "O 1.18 1.41 1.22", "O -1.68 1.07 -1.37"]}, "Bader_charges_and_volumes_in_HSE06": "Ti +2.11 e and 8.3 Å³", "elastic_dipole_eV": {"HSE06": [-3.1, 0.2, 0.2, 0.1, 0.1, -0.8], "DD-r²SCAN": [-3.3, 0.3, 0.4, 0.2, -0.1, -0.7], "r²SCAN": [-3.2, 0.3, 0.2, 0.2, -0.2, -0.8]}, "relaxation_volume_Å3": {"HSE06": -0.8, "DD-r²SCAN": -0.7, "r²SCAN": -0.8}, "relaxation_volume_with_the_Fermi_level_at_the_conduction_band_Å3": {"HSE06": -2.5, "DD-r²SCAN": -2.8, "r²SCAN": -2.9}, "slopes_of_the_formation_energy": {"meV_per_%_of_biaxial_strain": {"(0 0 1)": {"HSE06": 30, "DD-r²SCAN": 32, "r²SCAN": 31}}, "meV_per_%_of_strain_under_uniaxial_stress": {"[1 0 0]": {"HSE06": 32, "DD-r²SCAN": 35, "r²SCAN": 33}}}}, {"charge": -2, "net_spin_μB": 2, "structure_in_HSE06": {"point_group_within_0.04_Å": "1", "in_words": "One Ti has 7 O at 2.15 to 2.40 Å, and lies on a site of Hf, which in the perfect crystal has 7 neighbours at a mean 2.15 Å. The largest moments, in μB, are 1.58 on Ti.", "nearest_atoms_Å": ["Ti 0.00 0.00 0.00", "O -0.98 -1.74 -0.80", "O -1.50 0.99 1.24", "O 0.51 -1.02 1.86", "O 1.72 -1.10 -0.87", "O 1.11 1.44 -1.33", "O 1.21 1.42 1.28", "O -1.67 1.05 -1.36"]}, "Bader_charges_and_volumes_in_HSE06": "Ti +1.67 e and 10.1 Å³", "elastic_dipole_eV": {"HSE06": [0.1, 8.7, 7.5, 0.7, -0.3, -0.8], "DD-r²SCAN": [0.8, 9.5, 8.5, 0.8, -0.4, -0.8], "r²SCAN": [-0.7, 7.5, 6.8, 0.7, -0.4, -0.9]}, "relaxation_volume_Å3": {"HSE06": 3.8, "DD-r²SCAN": 4.3, "r²SCAN": 3.2}, "relaxation_volume_with_the_Fermi_level_at_the_conduction_band_Å3": {"HSE06": 0.3, "DD-r²SCAN": -0.1, "r²SCAN": -1.0}, "slopes_of_the_formation_energy": {"meV_per_%_of_biaxial_strain": {"(0 0 1)": {"HSE06": -43, "DD-r²SCAN": -52, "r²SCAN": -27}}, "meV_per_%_of_strain_under_uniaxial_stress": {"[1 0 0]": {"HSE06": 37, "DD-r²SCAN": 35, "r²SCAN": 41}}}}], "levels": [{"transition": "(0/-1)", "above_the_valence_band_eV": {"HSE06": 3.71, "DD-r²SCAN": 4.02, "r²SCAN": 3.28}, "growth_of_its_distance_from_the_valence_band_meV_per_GPa": {"HSE06": 17, "DD-r²SCAN": 21, "r²SCAN": 19}, "growth_of_its_distance_from_the_conduction_band_meV_per_GPa": {"HSE06": -6, "DD-r²SCAN": -7, "r²SCAN": -6}}, {"transition": "(-1/-2)", "above_the_valence_band_eV": {"HSE06": 5.11, "DD-r²SCAN": 5.45, "r²SCAN": 4.23}, "growth_of_its_distance_from_the_valence_band_meV_per_GPa": {"HSE06": 28, "DD-r²SCAN": 31, "r²SCAN": 25}, "growth_of_its_distance_from_the_conduction_band_meV_per_GPa": {"HSE06": -17, "DD-r²SCAN": -17, "r²SCAN": -12}}], "agreement_of_the_methods": "Each of the defect's volumes and slopes has 3 methods. Of the 15 that aren't close to zero, they differ on the sign of 1 (the volume of the charge -2 at the conduction band), and their range is a median 18% of the largest size. They agree on the order of the charges' volumes.", "series_in_HSE06": {"hydrostatic_pressure": {"volume_change_%": [-1.5, 0.0, 1.5], "pressure_GPa": [3.38, 0.0, -3.06], "band_gap_eV": [5.668, 5.627, 5.598], "charge_0": {"change_in_formation_energy_meV": [-85, 0, 56], "mean_distance_from_Ti_to_its_5_nearest_O_Å": [1.99, 1.985, 1.981]}, "charge_-1": {"change_in_formation_energy_meV": [-18, 0, 12], "mean_distance_from_Ti_to_its_6_nearest_O_Å": [2.108, 2.114, 2.118]}, "charge_-2": {"change_in_formation_energy_meV": [80, 0, -72], "mean_distance_from_Ti_to_its_7_nearest_O_Å": [2.217, 2.234, 2.252]}, "(0/-1)_above_the_valence_band_eV": [3.777, 3.71, 3.666], "(-1/-2)_above_the_valence_band_eV": [5.212, 5.114, 5.03]}, "biaxial_strain_on_(0 0 1)": {"strain_%": [-2.0, -1.0, 0.0, 1.0, 2.0], "stress_GPa": [-10.21, -4.89, 0.0, 4.36, 8.01], "volume_change_per_unit_strain": 1.42, "band_gap_eV": [5.648, 5.638, 5.627, 5.625, 5.643], "rise_of_the_valence_top_beyond_its_mean_slope_meV": [0, -1, 0, -4, -19], "charge_0": {"change_in_formation_energy_meV": [-202, -85, 0, 40, 32], "mean_distance_from_Ti_to_its_5_nearest_O_Å": [1.995, 1.992, 1.985, 1.978, 1.972]}, "charge_-1": {"change_in_formation_energy_meV": [-98, -39, 0, 18, 8], "mean_distance_from_Ti_to_its_6_nearest_O_Å": [2.103, 2.109, 2.114, 2.115, 2.113]}, "charge_-2": {"change_in_formation_energy_meV": [52, 37, 0, -43, -80], "mean_distance_from_Ti_to_its_7_nearest_O_Å": [2.203, 2.218, 2.234, 2.251, 2.268]}, "(0/-1)_above_the_valence_band_eV": [3.815, 3.757, 3.71, 3.688, 3.686], "(-1/-2)_above_the_valence_band_eV": [5.264, 5.189, 5.114, 5.053, 5.026]}, "uniaxial_stress_along_[1 0 0]": {"strain_%": [-1.0, 0.0, 1.0], "stress_GPa": [-3.24, 0.0, 2.98], "volume_change_per_unit_strain": 0.55, "band_gap_eV": [5.607, 5.627, 5.648], "charge_0": {"change_in_formation_energy_meV": [-9, 0, -9], "mean_distance_from_Ti_to_its_5_nearest_O_Å": [1.992, 1.985, 1.979]}, "charge_-1": {"change_in_formation_energy_meV": [-36, 0, 27], "mean_distance_from_Ti_to_its_6_nearest_O_Å": [2.115, 2.114, 2.112]}, "charge_-2": {"change_in_formation_energy_meV": [-41, 0, 35], "mean_distance_from_Ti_to_its_7_nearest_O_Å": [2.227, 2.234, 2.241]}, "(0/-1)_above_the_valence_band_eV": [3.684, 3.71, 3.747], "(-1/-2)_above_the_valence_band_eV": [5.109, 5.114, 5.122]}}, "run_times": ["HSE06 relaxation and search for lower states of the perfect supercell, in the DFT code (144 atoms): 38 s on one H100.", "HSE06 relaxation and search for lower states, in the DFT code, 3 runs (144 atoms): 38 to 56 s each on one H200.", "HSE06 relaxations and searches for lower states under strain of the perfect supercell, in the DFT code, 2 runs (144 atoms): 71 to 140 s each on one H200.", "HSE06 relaxations and searches for lower states under strain of the perfect supercell, in the DFT code (144 atoms): 72 s on one H100.", "HSE06 relaxations and searches for lower states under strain, in the DFT code, 3 runs (144 atoms): 246 to 382 s each on one H200.", "DD-r²SCAN relaxation and search for lower states of the perfect supercell, in the DFT code (144 atoms): 51 s on one H100.", "DD-r²SCAN relaxation and search for lower states, in the DFT code, 3 runs (144 atoms): 50 to 73 s each on one H200.", "r²SCAN relaxation and search for lower states of the perfect supercell, in the DFT code (144 atoms): 185 s on 8 vCPUs (AMD EPYC).", "r²SCAN relaxation and search for lower states, in the DFT code, 3 runs (144 atoms): 283 to 637 s each on 8 vCPUs (AMD EPYC)."]}